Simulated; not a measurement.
{"series": "On bare Cu₂O(111), a reagent hands one Cl to one Cu atom, while the rest of it bonds to an O atom", "what_changes": "the reagent", "about": "These values are gathered from the members' own records, and the series may have further members that aren't given here. A pair of members is compared in the methods that have both. The methods disagree on it if two put it in opposite orders, each by more than any stated margin, and it's otherwise too close to tell if one is within that margin. Signs are counted likewise. A percentage is null where the mean size is within the margin. Agreement between methods doesn't show that they're right.", "quantities": [{"quantity": "the reaction energy, in eV", "methods_and_checks": ["A model of a step in thermal atomic layer etching. Materials and reagents are varied systematically, so this pair needn't be a known or workable etch. A star marks what is bound to the surface. Each gas is the one written molecule, though some would condense or form dimers, as those of Al and Ga do strongly. Plane-wave PAW DFT on slabs in the DFT code, with no zero-point terms. A learned potential proposed the structures, r²SCAN+rVV10 converged them, and any other method is a single point on those. This sort of step hasn't been checked against measurements on surfaces. RPBE has no dispersion term, so can put a state that dispersion binds, as it does a large adsorbed molecule, far too high. The methods' agreement is therefore also counted without it. A search with twice the effort and another seed led DFT to a highest saddle or a product over 0.1 eV lower in 8 of 28 repeated cases (by up to 1.19 eV), and to another sort of outcome in 3. On bare oxides alone, it found a lower one in 4 of 7. Products in which the halogen has also taken the site of one of the surface's O weren't sought, so the series leave out the few that turned up. "], "members": [{"member": "SOCl₂", "note": "O* + SOCl₂ → O–SOCl* + Cl*. In its product 2 of the slab's own bonds to O have also parted. The gap all but closes on the way. It's to the product of this one path. Its own record lists a doubt.", "r²SCAN+rVV10": -2.94, "HSE06-D3(BJ)": -2.74, "rev-vdW-DF2": -2.42, "RPBE": -1.46}, {"member": "SO₂Cl₂", "note": "O* + SO₂Cl₂ → O–SO₂Cl* + Cl*. In its product 2 of the slab's own bonds to O have also parted. Its own record lists a doubt.", "r²SCAN+rVV10": -2.98, "HSE06-D3(BJ)": -2.82, "rev-vdW-DF2": -2.41, "RPBE": -1.53}], "agreement": {"margin": 0.03, "all methods but RPBE": {"on_each_member's_sign": {"agree": 2, "disagree": 0}, "on_each_pair's_order": {"agree": 0, "disagree": 0, "too_close_to_tell": 1}}, "all methods": {"on_each_member's_sign": {"agree": 2, "disagree": 0}, "on_each_pair's_order": {"agree": 0, "disagree": 0, "too_close_to_tell": 1}}, "HSE06-D3(BJ) against r²SCAN+rVV10": {"on_each_member's_sign": {"agree": 2, "disagree": 0}, "on_each_pair's_order": {"agree": 1, "disagree": 0}, "mean_difference": 0.18, "mean_absolute_difference_as_percent_of_the_mean_size": 6.1, "mean_absolute_difference_in_changes_between_members_as_percent_of_their_mean_size": 100.0}, "rev-vdW-DF2 against r²SCAN+rVV10": {"on_each_member's_sign": {"agree": 2, "disagree": 0}, "on_each_pair's_order": {"agree": 0, "disagree": 0, "too_close_to_tell": 1}, "mean_difference": 0.545, "mean_absolute_difference_as_percent_of_the_mean_size": 18.4, "mean_absolute_difference_in_changes_between_members_as_percent_of_their_mean_size": 125.0}, "RPBE against r²SCAN+rVV10": {"on_each_member's_sign": {"agree": 2, "disagree": 0}, "on_each_pair's_order": {"agree": 1, "disagree": 0}, "mean_difference": 1.46, "mean_absolute_difference_as_percent_of_the_mean_size": 49.5, "mean_absolute_difference_in_changes_between_members_as_percent_of_their_mean_size": 75.0}}}]}